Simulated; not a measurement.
{"material": "amorphous Ge₂₁Se₇₉", "family": "chalcogenide glasses", "design": {"Ge": 21, "As": 0, "Sb": 0, "Si": 0, "Ga": 0, "chalcogens": {"Se": 100}}, "nominal_atomic_percent": {"Ge": 21, "Se": 79.0}, "method": "One small cell of this glass, which a learned potential quenched from the melt. r²SCAN-D3 in the DFT code relaxed the atoms without spin, in a cell whose volume the potential had set, and HSE06 was run on the result. A gap lies between a cell's highest filled and lowest empty levels at Γ. The gap without tail states leaves about four orbitals per hundred atoms out of each band. The formation energy is from the elements' crystals, with no correction. The quench is many orders of magnitude faster than any real melt's, and the glass has no hydrogen or pores, so a deposited film may be denser or lighter. This composition may crystallise or unmix when it is really melted. In tests r²SCAN-D3 lowered the potential's resting cells by 20 to 75 meV/atom, so the potential's structures are approximate.", "check_against_measurements": "None of these values has been checked against measurements.", "atoms_in_the_cell": {"Ge": 17, "Se": 64}, "shows_crystalline_order": false, "formation_energy_ev_per_atom": -0.105, "r2scan_gap_ev": 1.377, "r2scan_gap_without_tail_states_ev": 1.775, "hse06_gap_ev": 2.006, "hse06_gap_without_tail_states_ev": 2.416, "relaxation": {"converged": true, "steps": 17, "energy_change_ev": -2.307, "largest_force_left_ev_per_angstrom": 0.049}, "structure_from_the_learned_potential": {"cubic_cell_side_angstrom": 13.831, "positions_angstrom": {"Ge": [[12.054, 12.653, 11.137], [7.707, 8.0, 8.977], [10.383, 2.698, 8.466], [9.287, 13.511, 10.082], [4.014, 6.28, 0.673], [6.231, 0.675, 3.667], [10.446, 6.111, 9.799], [5.246, 3.882, 4.998], [0.967, 11.561, 11.921], [4.323, 12.157, 5.31], [12.569, 2.62, 5.807], [5.336, 3.13, 7.954], [9.925, 8.327, 3.32], [5.1, 10.017, 7.814], [2.909, 9.032, 12.785], [7.018, 6.075, 2.602], [13.225, 0.47, 3.207]], "Se": [[7.205, 13.061, 11.172], [7.598, 7.48, 11.311], [13.12, 2.756, 0.296], [11.984, 0.395, 5.228], [13.09, 5.064, 11.772], [11.796, 1.164, 1.407], [0.388, 7.368, 4.477], [12.33, 7.49, 5.87], [3.808, 8.168, 2.133], [7.764, 8.32, 2.308], [4.863, 2.26, 11.047], [10.759, 0.764, 11.626], [1.38, 9.421, 11.043], [10.618, 3.821, 6.402], [3.466, 3.532, 6.568], [8.842, 4.621, 3.086], [2.264, 4.754, 1.247], [3.792, 6.928, 12.23], [5.925, 13.807, 5.923], [5.669, 12.727, 2.174], [12.712, 11.505, 13.106], [4.848, 2.51, 3.099], [13.226, 7.113, 12.924], [1.196, 1.502, 13.534], [8.581, 12.98, 0.692], [3.498, 12.429, 3.091], [8.269, 2.762, 1.734], [3.703, 11.727, 8.742], [2.513, 12.407, 6.845], [12.516, 1.919, 9.216], [1.223, 1.952, 3.549], [9.126, 11.819, 4.036], [8.552, 1.147, 3.404], [10.098, 11.609, 1.884], [13.676, 3.803, 4.058], [5.162, 9.941, 5.441], [7.116, 3.447, 6.425], [0.148, 12.101, 2.661], [7.314, 10.314, 8.635], [6.01, 6.756, 7.831], [9.759, 7.421, 7.953], [10.553, 11.521, 9.696], [9.901, 7.409, 11.746], [9.826, 9.879, 5.142], [2.814, 12.514, 13.111], [0.277, 2.647, 7.618], [8.131, 11.554, 12.728], [0.355, 13.005, 10.149], [2.911, 3.165, 13.457], [11.581, 8.848, 1.683], [12.283, 6.629, 1.169], [1.339, 9.483, 4.827], [12.793, 5.882, 9.584], [13.373, 10.986, 4.634], [4.459, 10.826, 12.775], [1.858, 9.021, 1.09], [5.248, 4.373, 9.985], [10.72, 6.415, 4.48], [9.272, 4.058, 10.07], [5.297, 6.148, 4.254], [5.3, 1.026, 9.043], [4.194, 7.98, 8.657], [6.139, 5.245, 0.577], [8.907, 0.853, 8.065]]}}, "structure_relaxed_by_dft": {"cubic_cell_side_angstrom": 13.831, "positions_angstrom": {"Ge": [[12.286, 12.76, 11.171], [7.557, 8.007, 9.122], [10.469, 2.819, 8.676], [9.428, 13.594, 10.255], [3.995, 6.23, 0.7], [6.098, 0.83, 3.758], [10.346, 6.19, 9.976], [5.155, 4.198, 4.818], [1.285, 11.59, 11.463], [4.09, 12.21, 5.298], [12.509, 2.677, 5.911], [4.888, 3.436, 7.822], [10.213, 8.184, 3.041], [5.003, 10.046, 7.85], [2.87, 8.847, 12.473], [7.121, 6.026, 2.422], [13.161, 0.296, 3.482]], "Se": [[7.281, 13.34, 11.262], [7.481, 7.331, 11.417], [13.391, 2.211, 0.31], [11.795, 0.451, 5.42], [13.139, 4.846, 11.576], [12.054, 0.664, 1.368], [0.761, 7.515, 4.329], [12.654, 7.217, 5.663], [3.723, 8.247, 1.961], [8.263, 7.952, 1.696], [4.429, 2.503, 10.919], [10.991, 0.862, 11.703], [1.361, 9.34, 10.729], [10.601, 3.91, 6.598], [3.29, 4.335, 6.272], [8.705, 4.56, 3.425], [2.483, 4.677, 1.61], [3.608, 6.629, 12.198], [5.607, 0.084, 5.957], [5.543, 12.896, 2.231], [13.342, 11.781, 13.048], [4.895, 2.708, 2.984], [0.087, 6.38, 13.176], [1.806, 1.288, 0.088], [8.459, 13.244, 0.796], [3.339, 12.526, 3.074], [8.784, 2.621, 2.103], [3.847, 11.934, 8.677], [2.331, 12.236, 6.899], [12.654, 2.052, 9.344], [1.154, 1.79, 3.781], [8.172, 11.047, 3.796], [8.464, 1.093, 3.814], [9.729, 11.866, 2.123], [13.46, 3.593, 3.94], [5.146, 10.073, 5.481], [6.797, 3.521, 6.402], [13.571, 11.837, 3.008], [7.161, 10.31, 8.781], [5.889, 6.802, 7.896], [9.564, 7.39, 8.076], [10.621, 11.556, 9.982], [9.778, 7.49, 11.877], [9.946, 9.874, 4.746], [3.319, 12.255, 12.556], [0.257, 2.867, 7.642], [7.841, 11.75, 12.839], [0.405, 13.058, 9.828], [2.589, 3.361, 13.37], [11.874, 8.739, 1.439], [12.529, 6.431, 1.211], [1.427, 9.503, 5.413], [12.657, 6.077, 9.628], [13.419, 10.9, 5.171], [4.666, 10.36, 12.196], [1.848, 9.041, 0.778], [5.235, 4.568, 9.861], [11.046, 6.257, 4.252], [9.231, 4.104, 10.219], [5.499, 6.455, 4.091], [4.495, 1.347, 8.834], [4.027, 8.036, 8.64], [6.171, 5.296, 0.403], [9.01, 0.971, 8.27]]}}, "run_times": ["a learned potential's quench at 0.5 K/ps in LAMMPS, 4 melts to a run, 4 runs (400 atoms): 3,843 to 6,762 s each on 4 vCPUs (AMD EPYC, Intel Xeon).", "a learned potential's quench of 6 small cells in LAMMPS (81 atoms): 235 s on 4 vCPUs (AMD EPYC).", "r²SCAN-D3 relaxation, 6 runs (81 atoms): 232 to 844 s each on 16 vCPUs (AMD EPYC, Intel Xeon).", "r²SCAN-D3 single point, 6 runs (81 atoms): 10 to 32 s each on 16 vCPUs (AMD EPYC, Intel Xeon).", "HSE06 single point, 6 runs (81 atoms): 27 to 112 s each on 16 vCPUs (AMD EPYC, Intel Xeon)."]}